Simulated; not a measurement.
{"formula": "Y2Rh5Zn5", "space_group": "Pmmm", "property": "plasma frequency and Fermi velocity", "method": {"name": "r²SCAN", "program": "The DFT code and BoltzTraP2 26.3.1", "known_error": "In our tests on 28 metals, its plasma frequencies missed the measured ones by 13% in the median and were mostly too high, most of all in the magnets Fe and FeSn, at 1.7 and 2.6 times the measured."}, "notes": ["BoltzTraP2 interpolated the bands from 3196 irreducible k-points. The sums over the Fermi surface are at 300 K, without spin–orbit coupling. The plasma frequency is Drude's, unscreened. All electrons are taken to have one mean free path λ, which isn't calculated. Correlations that make electrons heavier are left out."], "values": {"plasma_frequency_eV": 4.19, "rms_fermi_velocity_1e5_m_per_s": 4.54, "resistivity_times_mean_free_path_1e-16_ohm_m2": 14.6, "lowest_plasma_frequency_eV": 2.73, "highest_plasma_frequency_eV": 5.88, "resistivity_times_mean_free_path_along_best_axis_1e-16_ohm_m2": 8.16, "resistivity_times_mean_free_path_along_worst_axis_1e-16_ohm_m2": 27.3}, "structure": {"cell": {"a": 3.954, "b": 5.537, "c": 9.03}, "sites": [["Y", "1a", 0, 0, 0], ["Y", "1g", 0, 0.5, 0.5], ["Rh", "1d", 0.5, 0, 0.5], ["Rh", "4v", 0.5, 0.2469, 0.2409], ["Zn", "1f", 0.5, 0.5, 0], ["Zn", "2q", 0, 0, 0.331], ["Zn", "2r", 0, 0.5, 0.1716]], "relaxed_in": "r²SCAN", "starting_structure": "a guess, made by putting other elements into a known structure and scaling its cell"}, "ground_state": {"method": "r²SCAN", "program": "dft", "energy_above_hull_meV_per_atom": 38, "magnetic_order": "none"}, "notes_on_the_results": {"notes": ["The plasma frequency is 5.88 eV along a, 3.24 along c and 2.73 along b, with a root mean square of 4.19. On their own k-mesh, these sums have 0.54 states per eV and atom at the Fermi level.", "The resistivity times λ is 8.16 × 10⁻¹⁶ Ω m² along a, 21.5 along c and 27.3 along b, with a harmonic mean of 14.6."]}, "run_times": {"this_property": ["r²SCAN single point with band energies, 11 runs (12 atoms, 210 k-points): from 12 s (bands at 75 k-points) to 37 s (bands at 1,066 k-points) on 16 vCPUs, summing to 4.0 min.", "BoltzTraP2, band interpolation and Boltzmann transport, 4 runs (12 atoms, 9 bands): from 3 s (75 irreducible k-points) to 9 s (1,188 irreducible k-points) on 4 vCPUs (AMD EPYC), summing to 19 s.", "BoltzTraP2, band interpolation and Boltzmann transport (12 atoms, 9 bands, 3,196 irreducible k-points): 31 s on 32 vCPUs (AMD EPYC).", "Together these used 82 vCPU-minutes."]}}